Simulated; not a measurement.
{"formula": "Sr2Ti7O16", "space_group": "R-3", "property": "Bader charges", "method": {"name": "r²SCAN, with Bader's analysis of the density", "program": "our DFT code", "known_error": "In our tests on over 100 crystals, our DFT code's and VASP's mean charges of an element differed by 0.01 e in the median, and by about 0.3 e at most, in perchlorates, where our DFT code's match a calculation with all the electrons."}, "notes": ["A Bader charge is not an oxidation state: in a salt it's usually smaller, and in an alloy it also counts how the atoms share the space.", "Our own script averages the atoms' charges, and gives any maximum of the density on a bond between two like atoms of a non-metal or metalloid to those atoms.", "The remaining notes are on the crystal's structure and ground state.", "The gap in r²SCAN is typically 20 to 30% too narrow, by our tests."], "structure": {"cell": {"a": 6.094, "c": 25.025}, "sites": [["Sr", "6c", 0, 0, 0.3333], ["Ti", "3a", 0, 0, 0], ["Ti", "18f", 0.0007, 0.3731, 0.8831], ["O", "6c", 0, 0, 0.2323], ["O", "6c", 0, 0, 0.4322], ["O", "18f", 0.0059, 0.2699, 0.9551], ["O", "18f", 0.0171, 0.2837, 0.1373]], "relaxed_in": "r²SCAN", "starting_structure": "a guess, made by putting other elements into a known structure and scaling its cell"}, "values": {"mean_charges_e": {"Sr": 1.6, "Ti": 2.35, "O": -1.23}, "mean_basin_volumes_Å3": {"Sr": 15.2, "Ti": 6.9, "O": 11.8}}, "ground_state": {"method": "r²SCAN", "program": "our DFT code", "energy_above_hull_meV_per_atom": 69, "magnetic_order": "none"}, "run_times": {"this_property": ["Our DFT code, r²SCAN single point with Bader charges (25 atoms, 196 k-points): 14 s on 16 vCPUs (AMD EPYC)."]}}